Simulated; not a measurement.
{"material": "Pm-3m PdCu₃(100) on P6₃mc CdSe(11-20)", "family": "metals on semiconductors and insulators", "design": {"substrate": "CdSe", "film": "PdCu3", "fit": 1}, "method": "One abrupt interface between two stoichiometric slabs in vacuum, at 0 K, with the film strained to the substrate. Indices are on the axes of each space group's standard setting. Each crystal was relaxed beforehand in r²SCAN+rVV10 in VASP. The learned potential PET-MAD ranked its faces and endings, and with D3 chose the arrangement, and but for magnetic metals and some other magnets set the film's thinning and inner displacements and each slab's far face, which DFT holds as they are. r²SCAN+rVV10 in our DFT code (PAW, 480 eV, dipole correction) relaxed up to 6 Å on each side of the interface, and the same atoms of each slab alone, for up to three pairs of endings. The values are those of the pair with the highest work of separation less the cost of its two cuts, which is the potential's less what the bare slabs gain in DFT. Band edges are those of the unstrained bulk crystals in HSE06, plus any spin–orbit shift from r²SCAN in VASP, lined up by the atoms' potentials in each slab's middle, and followed to the interface along any field there.", "check_against_measurements": {"summary": "The barriers were compared with published measurements on 249 pairs, whatever face was measured and with a pair's two barriers related by its measured gap, and were 0.45 eV off for electrons and 0.53 for holes (root mean square), with the largest misses on wide gaps. Their differences between two substrates under one metal beat predicting none, though for electrons only narrowly without the gaps of over 5 eV, but those between two metals on one substrate didn't: they were 0.44 eV off against 0.38, though 70% of those measured at 0.2 eV or more had the right sign. The works were compared with those of 62 pairs, mostly from liquid drops on ceramics or glass and then raised by 28% (the median by which the solid metals' calculated surface energies exceed their liquids' measured surface tensions), and were 0.76 J/m² too high on average, most of all on nitrides, SiC and diamond, and their differences were worse than predicting none (1.04 against 0.54 J/m²). The dipole is unchecked. Where two metals' barriers were calculated to differ by 0.65 eV or more, the measured difference was typically a third of that, so a ranking of metals is the calculation's, and may not hold in real contacts. The 25 electron barriers that were calculated at 0.6 eV or less, with 1.5 eV or more for holes, were 0.5 eV too low on average. About a fifth of the library was added after this comparison: most of its magnets, ordered alloys and semimetals, every crystal of over 24 atoms, and those with Pr, Nd or a noble gas. Eleven electron barriers with those metals, seven of them Cr's, were then 0.77 eV off, or 0.43 without Cr on BN, which was 2.2 eV too low. Three more were stopped unfinished.", "properties": {"electron barrier": {"bar": "missed, with an error in a change of substrate of 0.63 eV, against a bar of 0.40 and 1.31 for predicting no change", "least_change_taken_as_resolved": "0.65 eV"}, "hole barrier": {"bar": "missed, with an error in a change of substrate of 0.80 eV, against a bar of 0.40 and 1.71 for predicting no change", "least_change_taken_as_resolved": "0.8 eV"}}, "failed": {"a barrier's change between two metals on one substrate": "an error of 0.44 eV, against a bar of 0.40 and 0.38 for predicting no change", "work of separation": "an error in a change of 1.04 J/m², against a bar of 0.45 and 0.54 for predicting no change"}}, "known_limit": "Against measurements of liquid metals on crystals with a gap, this method's works of separation did worse than predicting no change. They are those of ideal, clean faces, and can be many times the measured ones, above all on diamond, SiC and nitrides.", "warnings": ["Nothing tests how far the two crystals would react in time, or whether this interface could be grown. Other faces, endings or oxygen contents can give very different values."], "caution": "Some of these results are doubtful; see the notes after them.", "substrate": {"formula": "CdSe", "space_group": "P6_3mc", "lattice_lengths_A": [4.328, 4.328, 7.049], "face": "(11-20)", "cells_in_the_ending": 1, "outer_planes_before_relaxing": "Cd₂Se₂, Cd₂Se₂ at 2.2 Å", "on_the_relaxed_bare_face": "each element's outermost atom lies at a depth of 0.0 Å for Se and 0.7 Å for Cd", "hse06_gap_eV": 1.46, "r2scan_rvv10_gap_without_spin_orbit_coupling_eV": 1.08, "spin_orbit_coupling_included": true, "bare_ionisation_energy_eV": 6.15, "bare_electron_affinity_eV": 4.69}, "film": {"formula": "PdCu3", "space_group": "Pm-3m", "lattice_lengths_A": [3.665, 3.665, 3.665], "face": "(100)", "cells_in_the_ending": 1, "outer_planes_before_relaxing": "Cu₂, PdCu at 1.8 Å", "on_the_relaxed_bare_face": "each element's outermost atom lies at a depth of 0.0 Å for Cu and 1.8 Å for Pd", "note": "The lattice lengths are the unstrained crystal's, and the bare levels the strained film's.", "bare_work_function_eV": 4.65}, "fit": "4 cells of PdCu₃(100) on 1 of CdSe(11-20), with [001] along [0001], in 52.8 Å² and 108 atoms; the film is strained by +2.3% and −3.8% in the plane and +1.5% along its normal", "values": {"electron_barrier_eV": -0.41, "hole_barrier_eV": 1.86, "work_of_separation_J_per_m2": 1.55, "shortest_distance_across_A": 2.43, "interface_dipole_eV": 0.37}, "standard_errors": {"electron_barrier_eV": 0.41, "hole_barrier_eV": 0.41, "interface_dipole_eV": 0.41}, "definitions": {"electron_barrier_eV": "The substrate's conduction edge less the Fermi level.", "hole_barrier_eV": "The Fermi level less the substrate's valence edge.", "work_of_separation_J_per_m2": "The energy to part the interface into two relaxed slabs, with the film still strained.", "shortest_distance_across_A": "The shortest distance between an atom of the substrate and one of the film.", "interface_dipole_eV": "How far joining raises the film's levels against the substrate's, from where a common vacuum level puts them.", "standard_errors": "Rough allowances for tied endings, a field in a slab, charge in r²SCAN's bands or a semimetal's gap on the k-mesh. They aren't statistical, and leave out the method's own error."}, "search": ["the learned potential PET-MAD, with D3's dispersion, relaxed 32 placings of 2 pairs of endings, and has a work of separation of 1.72 J/m² for this one", "CdSe ends, before relaxing and in one cell of its face, in Cd₂Se₂, Cd₂Se₂ at 2.2 Å", "PdCu₃ ends, before relaxing and in one cell of its face, in Cu₂, PdCu at 1.8 Å"], "other_endings": ["in the same DFT with PdCu₃ ending in PdCu, Cu₂ at 1.8 Å, which ranks 0.07 J/m² behind: electron barrier −0.28 eV, hole barrier 1.74 eV, dipole +0.54 eV and work of separation 1.48 J/m², with a bare work function of 4.95 eV for PdCu₃ and Cu–Se nearest across (its joined cell's furthest atom, of Se, moved 0.75 Å; less sure, for charge in r²SCAN's own bands and a negative barrier)"], "bonding": "shortest distance across 2.43 Å (Cu–Se, the film's atom first); contacts within 1.17 times their covalent radii and 0.7 Å of both atoms' shortest: Cu–Se 15.1 per nm² at 2.43–2.54 Å, Cu–Cd 15.1 per nm² at 2.58–2.74 Å", "structure": {"cell_A": [[7.049, 0.0, 0.0], [0.0, 7.497, 0.0], [0.0, 0.0, 50.4]], "symbols": "Cd Cd Se Se Cd Cd Se Se Cd Cd Se Se Cd Cd Se Se Cd Cd Se Se Cd Cd Se Se Cd Cd Se Se Cd Cd Se Se Cd Cd Se Se Cd Cd Se Se Cd Cd Se Se Pd Cu Cu Cu Pd Cu Cu Cu Pd Cu Cu Cu Pd Cu Cu Cu Pd Cu Cu Cu Pd Cu Cu Cu Pd Cu Cu Cu Pd Cu Cu Cu Pd Cu Cu Cu Pd Cu Cu Cu Pd Cu Cu Cu Pd Cu Cu Cu Pd Cu Cu Cu Pd Cu Cu Cu Pd Cu Cu Cu Pd Cu Cu Cu", "substrate_atoms": 44, "positions_from_the_learned_potential_A": [[6.67, 4.56, 7.5], [3.14, 2.93, 7.51], [4.26, 5.13, 6.81], [0.74, 2.36, 6.81], [7.03, 1.24, 9.05], [3.5, 6.25, 9.05], [4.35, 1.27, 9.15], [0.82, 6.22, 9.14], [7.02, 4.98, 11.33], [3.49, 2.51, 11.33], [4.36, 5.01, 11.26], [0.84, 2.48, 11.26], [7.05, 1.25, 13.45], [3.52, 6.25, 13.45], [4.39, 1.25, 13.45], [0.87, 6.25, 13.45], [7.05, 5.0, 15.61], [3.52, 2.5, 15.61], [4.39, 5.0, 15.61], [0.87, 2.5, 15.61], [7.05, 1.25, 17.77], [3.52, 6.25, 17.77], [4.39, 1.25, 17.77], [0.87, 6.25, 17.77], [7.05, 5.0, 19.94], [3.52, 2.5, 19.94], [4.39, 5.0, 19.94], [0.87, 2.5, 19.94], [7.05, 1.25, 22.1], [3.52, 6.25, 22.1], [4.39, 1.25, 22.1], [0.87, 6.25, 22.1], [6.99, 4.95, 24.17], [3.47, 2.55, 24.17], [4.37, 5.01, 24.31], [0.84, 2.49, 24.31], [0.0, 1.22, 26.43], [3.52, 6.29, 26.43], [4.4, 1.28, 26.32], [0.88, 6.23, 26.32], [0.41, 5.54, 28.75], [3.93, 1.96, 28.75], [4.01, 5.59, 29.01], [0.48, 1.92, 29.01], [0.46, 1.88, 43.59], [2.23, 0.01, 43.43], [2.23, 1.88, 41.73], [0.46, 0.01, 41.71], [0.47, 1.88, 39.87], [2.23, 0.01, 39.87], [2.23, 1.88, 38.04], [0.47, 0.01, 38.04], [0.47, 1.88, 36.18], [2.23, 0.01, 36.18], [2.24, 1.88, 34.34], [0.47, 0.0, 34.35], [0.46, 1.88, 32.53], [2.23, 0.01, 32.52], [2.24, 1.87, 30.67], [0.46, 0.01, 30.65], [3.99, 1.88, 43.59], [5.75, 0.01, 43.43], [5.75, 1.88, 41.73], [3.99, 0.01, 41.71], [3.99, 1.88, 39.87], [5.75, 0.01, 39.87], [5.75, 1.88, 38.04], [3.99, 0.01, 38.04], [3.99, 1.88, 36.18], [5.75, 0.01, 36.18], [5.74, 1.88, 34.35], [3.99, 0.02, 34.35], [3.99, 1.88, 32.47], [5.75, 0.01, 32.52], [5.73, 1.87, 30.65], [3.98, 0.0, 30.65], [0.46, 5.63, 43.59], [2.23, 3.76, 43.43], [2.23, 5.63, 41.73], [0.46, 3.76, 41.71], [0.47, 5.63, 39.87], [2.23, 3.76, 39.87], [2.23, 5.63, 38.04], [0.47, 3.76, 38.04], [0.47, 5.63, 36.18], [2.23, 3.76, 36.18], [2.22, 5.63, 34.35], [0.46, 3.76, 34.35], [0.47, 5.64, 32.47], [2.22, 3.76, 32.53], [2.21, 5.63, 30.65], [0.45, 3.76, 30.68], [3.99, 5.63, 43.59], [5.75, 3.76, 43.43], [5.75, 5.63, 41.73], [3.99, 3.76, 41.71], [3.99, 5.63, 39.87], [5.75, 3.76, 39.87], [5.75, 5.63, 38.04], [3.99, 3.76, 38.04], [3.99, 5.63, 36.18], [5.75, 3.76, 36.18], [5.76, 5.63, 34.34], [3.99, 3.75, 34.35], [3.99, 5.63, 32.53], [5.75, 3.76, 32.54], [5.77, 5.64, 30.67], [3.98, 3.75, 30.67]], "relaxed_positions_A": [[6.67, 4.56, 7.5], [3.14, 2.93, 7.51], [4.26, 5.13, 6.81], [0.74, 2.36, 6.81], [7.03, 1.24, 9.05], [3.5, 6.25, 9.05], [4.35, 1.27, 9.15], [0.82, 6.22, 9.14], [7.02, 4.98, 11.33], [3.49, 2.51, 11.33], [4.36, 5.01, 11.26], [0.84, 2.48, 11.26], [7.05, 1.25, 13.45], [3.52, 6.25, 13.45], [4.39, 1.25, 13.45], [0.87, 6.25, 13.45], [7.05, 5.0, 15.61], [3.52, 2.5, 15.61], [4.39, 5.0, 15.61], [0.87, 2.5, 15.61], [7.05, 1.25, 17.77], [3.52, 6.25, 17.77], [4.39, 1.25, 17.77], [0.87, 6.25, 17.77], [7.05, 5.0, 19.94], [3.52, 2.5, 19.94], [4.39, 5.0, 19.94], [0.87, 2.5, 19.94], [7.05, 1.25, 22.1], [3.52, 6.25, 22.1], [4.39, 1.25, 22.1], [0.87, 6.25, 22.1], [7.0, 4.94, 24.19], [3.47, 2.56, 24.19], [4.37, 5.02, 24.28], [0.85, 2.48, 24.28], [0.01, 1.22, 26.45], [3.54, 6.28, 26.45], [4.41, 1.28, 26.29], [0.89, 6.22, 26.29], [0.42, 5.55, 28.75], [3.94, 1.95, 28.75], [4.01, 5.58, 29.01], [0.49, 1.93, 29.01], [0.46, 1.88, 43.66], [2.23, 0.01, 43.49], [2.23, 1.88, 41.79], [0.46, 0.01, 41.78], [0.47, 1.88, 39.94], [2.23, 0.01, 39.93], [2.23, 1.88, 38.1], [0.47, 0.01, 38.1], [0.47, 1.88, 36.24], [2.23, 0.01, 36.24], [2.24, 1.88, 34.39], [0.47, -0.0, 34.39], [0.47, 1.88, 32.56], [2.23, 0.01, 32.56], [2.24, 1.87, 30.69], [0.47, 0.01, 30.68], [3.99, 1.88, 43.66], [5.75, 0.01, 43.49], [5.75, 1.88, 41.79], [3.99, 0.01, 41.78], [3.99, 1.88, 39.94], [5.75, 0.01, 39.93], [5.75, 1.88, 38.1], [3.99, 0.01, 38.1], [3.99, 1.88, 36.24], [5.75, 0.01, 36.24], [5.74, 1.88, 34.39], [3.99, 0.01, 34.39], [4.0, 1.87, 32.5], [5.75, 0.01, 32.56], [5.74, 1.87, 30.67], [3.99, 0.0, 30.68], [0.46, 5.63, 43.66], [2.23, 3.75, 43.49], [2.23, 5.63, 41.79], [0.46, 3.75, 41.78], [0.47, 5.63, 39.94], [2.23, 3.75, 39.93], [2.23, 5.63, 38.1], [0.47, 3.76, 38.1], [0.47, 5.63, 36.24], [2.23, 3.76, 36.24], [2.22, 5.63, 34.39], [0.47, 3.77, 34.39], [0.47, 5.64, 32.5], [2.23, 3.75, 32.56], [2.22, 5.63, 30.67], [0.46, 3.77, 30.71], [3.99, 5.63, 43.66], [5.75, 3.75, 43.49], [5.75, 5.63, 41.79], [3.99, 3.75, 41.78], [3.99, 5.63, 39.94], [5.75, 3.75, 39.93], [5.75, 5.63, 38.1], [3.99, 3.76, 38.1], [3.99, 5.63, 36.24], [5.75, 3.76, 36.24], [5.77, 5.63, 34.39], [3.99, 3.75, 34.39], [3.99, 5.63, 32.56], [5.75, 3.76, 32.57], [5.76, 5.64, 30.69], [3.99, 3.74, 30.7]], "largest_force_eV_per_A": 0.015}, "notes_on_the_results": {"warnings": ["The Fermi level has reached r²SCAN's own conduction band, whose carriers hold it back, so the barriers are less sure. The edges are read just behind the relaxed atoms.", "A negative barrier's size isn't reliable, since the edges were corrected after the charge had settled, and the k-mesh misses the band's extremum. It means that there is little or no barrier, and that the other is about the gap.", "The crystals have begun to react or mix, and the values include that. These atoms have lost at least half of their shortest bonds to their own crystal, and are bonded to the other: 2 Cd of CdSe (from Se to Cu) and 2 Se of CdSe (from Cd to Cu)."]}, "run_times": ["structure search with the learned potential PET-MAD and D3 (108 atoms): 161 s on 16 vCPUs (AMD EPYC).", "r²SCAN+rVV10 potentials and edges of a bulk crystal in our DFT code (4 atoms): 6 s on 16 vCPUs (AMD EPYC).", "HSE06 band edges of a bulk crystal in our DFT code (4 atoms): 26 s on 16 vCPUs (Intel Xeon).", "r²SCAN+rVV10 relaxation of a slab in our DFT code, 5 runs (44 to 108 atoms): 48 to 565 s each on 16 vCPUs (AMD EPYC, Intel Xeon).", "r²SCAN+rVV10 single point of a slab in our DFT code, 5 runs (44 to 108 atoms): 103 to 503 s each on 16 vCPUs (AMD EPYC, Intel Xeon)."]}